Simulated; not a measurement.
{"formula": "LaPtCu4", "space_group": "P-6m2", "property": "Bader charges", "method": {"name": "r²SCAN, with Bader's analysis of the density", "program": "our DFT code", "known_error": "In our tests on over 100 crystals, our DFT code's and VASP's mean charges of an element differed by 0.01 e in the median, and by about 0.3 e at most, in perchlorates, where our DFT code's match a calculation with all the electrons."}, "notes": ["A Bader charge is not an oxidation state: in a salt it's usually smaller, and in an alloy it also counts how the atoms share the space.", "Our own script averages the atoms' charges, and gives any maximum of the density on a bond between two like atoms of a non-metal or metalloid to those atoms.", "Electrons between the atoms, as in an electride, count as an atom's unless the density has a maximum there.", "The values leave out spin–orbit coupling."], "structure": {"cell": {"a": 5.184, "c": 4.178}, "sites": [["La", "1a", 0, 0, 0], ["Pt", "1c", "1/3", "2/3", 0], ["Cu", "1e", "2/3", "1/3", 0], ["Cu", "3k", 0.5039, 0.4961, 0.5]], "relaxed_in": "r²SCAN", "starting_structure": "a guess, made by putting other elements into a structure that a learned potential had relaxed, and scaling its cell"}, "values": {"mean_charges_e": {"La": 1.55, "Pt": -1.07, "Cu": -0.12}, "mean_basin_volumes_Å3": {"La": 20.7, "Pt": 20.6, "Cu": 14.0}}, "ground_state": {"method": "r²SCAN", "program": "our DFT code", "energy_above_hull_meV_per_atom": 46, "magnetic_order": "none"}, "run_times": {"this_property": ["Our DFT code, r²SCAN single point with Bader charges (6 atoms, 1,200 k-points): 35 s on 4 vCPUs (AMD EPYC)."]}}